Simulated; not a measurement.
{"formula": "InRuI6", "space_group": "C2", "property": "effective masses", "method": {"name": "r²SCAN+rVV10 without spin–orbit coupling or phonons, as the bare bands' conductivity masses, averaged over each edge's carriers at 300 K", "program": "The DFT code and BoltzTraP2 26.3.1"}, "notes": ["The layers lie in the ab plane.", "A carrier's mass is the harmonic mean over directions.", "The distance to the next band is the least at one k-point, among the states within 0.1 eV of the edge.", "The masses are averaged over magnetic domains.", "A density-of-states mass is that of one band with both spins which would hold as many carriers.", "Spin–orbit coupling on its heavy atoms can change the masses markedly.", "The moments are held in their order, which a real crystal may have lost at 300 K. Another order, even of nearly the same energy, can halve or double a heavy mass.", "Coordinates of k are in the reciprocal axes of the conventional cell.", "The remaining notes are on the crystal's structure and ground state.", "The ground state's two gaps alone don't show whether spin–orbit coupling has inverted the bands.", "Without a U, the gap in r²SCAN+rVV10 of a compound with moments on an open d shell can be several times too narrow.", "The magnetic orders were compared without spin–orbit coupling, which is strong on Ru, and can change which is lowest.", "r²SCAN+rVV10 can choose the wrong magnetic order, or give one to a crystal that really has none."], "caution": "Some of these results are doubtful; see the notes after them.", "values": {"electron_mass_mₑ": 3.4, "electron_masses_by_direction_mₑ": {"at 2° from the normal to the bc plane": 2.1, "at 2° from c": 4.6, "along b": 5.8}, "electron_mass_within_layers_mₑ": 3.1, "electron_density_of_states_mass_mₑ": 3.7, "effective_density_of_conduction_states_at_300_K_per_cm3": 1.8e+20, "conduction_bottom_at": "near k = (0.14, 0.61, 0.42)", "distance_to_the_next_conduction_band_of_its_spin_eV": 1.22, "distance_to_the_conduction_bottom_of_the_other_spin_eV": 1.16, "hole_mass_mₑ": 2.4, "hole_masses_by_direction_mₑ": {"along [10−1]": 2.0, "along b": 2.0, "along [101]": 4.4}, "hole_mass_within_layers_mₑ": 2.2, "hole_density_of_states_mass_mₑ": 2.9, "effective_density_of_valence_states_at_300_K_per_cm3": 1.2e+20, "valence_top_at": "near k = (0.45, 0.5, −0.14)", "distance_to_the_next_valence_band_of_its_spin_eV": 0.09, "distance_to_the_valence_top_of_the_other_spin_eV": 0.22}, "structure": {"cell": {"a": 7.084, "b": 12.358, "c": 6.996, "beta": 108.96}, "sites": [["In", "2a", 0, 0, 0], ["Ru", "2a", 0, 0.6706, 0], ["I", "4c", 0.2257, 0.8231, 0.2438], ["I", "4c", 0.2337, 0.6673, 0.764], ["I", "4c", 0.2333, 0.5154, 0.2403]], "relaxed_in": "r²SCAN+rVV10", "starting_structure": "a guess, made by putting other elements into another crystal's structure, and relaxing or resizing it with learned potentials"}, "ground_state": {"method": "r²SCAN+rVV10", "program": "dft", "energy_above_hull_meV_per_atom": 2, "magnetic_order": "ferromagnetic", "kind_of_order_is_decided_in_this_method": false}, "notes_on_the_results": {"notes": ["HSE06 puts the conduction bottom at zone-boundary point k = (0.5, 0.5, 0), so the electrons' masses may differ from these.", "HSE06 puts the valence top near k = (0.2, 0.82, −0.28), so the holes' masses may differ from these.", "The gap of these bands, 0.27 eV, is well under HSE06's, 1.36, so their edges may be other states than the real ones, or have other shapes.", "The remaining notes are on the crystal's structure and ground state.", "The magnetic order is undecided, since an order that lay near or below parallel spins in rougher runs has no final run on this structure.", "A distortion to a lower symmetry strains the crystal by up to 0.8% and shifts atoms by up to 0.05 Å, which is averaged out in the structure that is given."], "on_the_method": {"known_error": "We have no test on magnets or on bands as narrow as its electrons', whose masses depend strongly on the functional, and whose real carriers often hop as small polarons."}}, "run_times": {"this_property": ["r²SCAN+rVV10 single point with band energies, 6 runs (8 atoms, 150 k-points, spin-polarised): from 22 s (bands at 2 k-points) to 1.8 min (bands at 320 k-points) on 16 vCPUs, summing to 7.6 min.", "BoltzTraP2, band interpolation and Boltzmann transport (8 atoms, 6 bands, 629 irreducible k-points): 8 s on 4 vCPUs (AMD EPYC).", "Together these used 2.0 vCPU-hours."]}}